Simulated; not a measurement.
{"title": "Diffusion of Cl through Ti₂N, as an interstitial", "series": ["Cl in conducting nitrides, between the sites", "Light impurities in Ti₂N, between the sites"], "method": "Plane-wave PAW DFT in VASP 6.6.1, in a neutral periodic cell of the ideal crystal, of fixed size, with no spin–orbit coupling. The supercells have no spin, though PBEsol tested the guest's main structures for a moment. The learned potentials PET-MAD-S 1.6 and PET-OMat-S 1.0 proposed structures and shaped the optimiser's steps, and give none of the values. r²SCAN relaxed them with quicker settings: a coarse 2×2×2 k-mesh, a smearing of 0.2 eV, a cutoff of 400 eV, and softer PAW datasets, some with fewer semicore shells. Those also gave the guest's force constants, by central differences with the host held still. Its final energies are single points at 500 eV, with the recommended or harder datasets, on a 5×5×5 mesh in the coarse mesh's density (Harris's energy), extrapolated from a smearing of 0.1 eV to none. For those each structure was given any symmetry that it had within 0.1 Å, and stretched to those datasets' lattice, which was relaxed at 800 eV. r²SCAN+rVV10, PBEsol and RPBE gave single points at those structures on the coarse mesh, stretched to each one's own lattice (for r²SCAN+rVV10 only to first order, by the pressure), and take r²SCAN's correction for the mesh and its force constants. Each relaxed its own gases and elements.", "search": "Between them the potentials found 26 forms and tried 123 paths. r²SCAN's runs on those that could matter numbered 38 for single points, 3 for relaxations and 9 for searches for saddles. Each new saddle that converged was followed down to its ends. Twenty random cases were searched again, harder and from another seed but with the same potentials. They gave no path that was over 0.02 eV (1%) lower. The guest may push out a host atom that stays near, but the crystal has no other defect. In a real film, grain boundaries are often much faster than the lattice.", "definitions": "A migration barrier is the highest saddle of the lowest path found on which the guest can travel without end in those directions, over its lowest form. Directions are on the conventional cell's three axes. The diffusivity is a lone interstitial's, from harmonic transition-state theory for each hop found, summed over the crystal's network of them. It counts only the guest's own vibrations, and leaves out the host's, tunnelling, recrossing, expansion, melting and changes of phase. The theory fails where a barrier is under a few kT, and an error of 0.1 eV is 0.75 decades at 400 °C. The activation energy and D₀ are those of the tangent to ln D against 1/kT. The permeability is the interstitials' steady flux times a film's thickness, with 1 bar of each named gas on one side and no guest on the other. It assumes a dilute solution, surfaces in equilibrium with the gases, and that no compound of the guest forms, so under a reactive gas it's only a coefficient, to be scaled down to the guest's real activity. A relaxation volume is the defect's swelling of the crystal at a fixed shape: the rise in the cell's pressure times its volume, over the bulk modulus for an even scaling of the perfect crystal. A free crystal's can differ much where the crystal is anisotropic or its atoms shift under pressure, and a small one even in sign. The strain energy is roughly what the even swelling would release, and hasn't been taken off.", "known_errors": "We found no sound measurement for this sort of guest and host, so these values are unchecked. In tests, a still finer mesh moved barriers by up to 0.04 eV (3%) in eight cases, harder datasets at 600 eV by up to 0.01 eV (1%) in six, and a self-consistent density by as much in five. The fine mesh's own correction can be 0.2 eV (about 10%), so the path that the coarse one chose may not be quite the lowest. The cell's size wasn't tested. Relaxation volumes come from the coarse mesh, and were up to 12% off for five interstitials, and probably about 20% for copper's vacancy, though one doubtful test gave 50%. A hop that seemed to lie well under the highest had only one single point, which can miss its top.", "doubts": ["Some of these results are doubtful; see the notes after them."], "host": {"name": "Ti₂N", "structure": "anti-rutile", "space_group": "P4_2/mnm (136)", "r²SCAN lattice constants, Å": [4.943, 4.943, 3.028], "r²SCAN bulk modulus, under a uniform stretch with no relaxation, GPa": 217, "supercell": "96 sites, about 12 Å or more from their images", "formation energy, eV per atom": {"r²SCAN": -1.45, "r²SCAN+rVV10": -1.51, "PBEsol": -1.47, "RPBE": -1.18}, "r²SCAN mean Bader charges, e": {"Ti": 1.01, "N": -2.02}}, "traps": "In r²SCAN, the N vacancy binds this guest by 1.91 eV. In r²SCAN, the Ti vacancy binds this guest by 2.53 eV. Such traps lower the effective diffusivity, but not the steady permeation by interstitials.", "values": {"migration barrier along [0 0 1], eV": {"static": {"r²SCAN": 0.27, "r²SCAN+rVV10": 0.25, "PBEsol": 0.35, "RPBE": 0.24}, "with zero-point energies": {"r²SCAN": 0.25, "r²SCAN+rVV10": 0.23, "PBEsol": 0.33, "RPBE": 0.22}}, "migration barrier in all three dimensions, eV": {"static": {"r²SCAN": 2.74, "r²SCAN+rVV10": 2.81, "PBEsol": 2.81, "RPBE": 2.48}, "with zero-point energies": {"r²SCAN": 2.74, "r²SCAN+rVV10": 2.8, "PBEsol": 2.8, "RPBE": 2.47}}, "agreement": "r²SCAN, r²SCAN+rVV10, PBEsol and RPBE put the lowest static barrier from 0.24 to 0.35 eV, a spread of 41% of r²SCAN's value. Only r²SCAN is at its own minimum and saddle, which may explain part of that.", "diffusivity in the fastest direction": {"direction, in r²SCAN at 400 °C": "along [0 0 1]", "log₁₀ D, with D in m²/s": {"100 °C": {"r²SCAN": -10.9, "r²SCAN+rVV10": -10.6, "PBEsol": -12.0, "RPBE": -10.5}, "400 °C": {"r²SCAN": -9.3, "r²SCAN+rVV10": -9.2, "PBEsol": -9.9, "RPBE": -9.1}, "800 °C": {"r²SCAN": -8.6, "r²SCAN+rVV10": -8.5, "PBEsol": -8.9, "RPBE": -8.4}}, "activation energy at 400 °C, eV": {"r²SCAN": 0.26, "r²SCAN+rVV10": 0.24, "PBEsol": 0.35, "RPBE": 0.23}, "log₁₀ D₀ at 400 °C, with D₀ in m²/s": {"r²SCAN": -7.3, "r²SCAN+rVV10": -7.4, "PBEsol": -7.3, "RPBE": -7.3}}, "diffusivity in the slowest direction": {"direction, in r²SCAN at 400 °C": "within the (0 0 1) plane", "log₁₀ D, with D in m²/s": {"100 °C": {"r²SCAN": -44.2, "r²SCAN+rVV10": -45.1, "PBEsol": -45.1, "RPBE": -40.6}, "400 °C": {"r²SCAN": -27.7, "r²SCAN+rVV10": -28.2, "PBEsol": -28.2, "RPBE": -25.7}, "800 °C": {"r²SCAN": -20.0, "r²SCAN+rVV10": -20.2, "PBEsol": -20.3, "RPBE": -18.7}}, "activation energy at 400 °C, eV": {"r²SCAN": 2.76, "r²SCAN+rVV10": 2.82, "PBEsol": 2.82, "RPBE": 2.49}, "log₁₀ D₀ at 400 °C, with D₀ in m²/s": {"r²SCAN": -7.1, "r²SCAN+rVV10": -7.1, "PBEsol": -7.1, "RPBE": -7.0}}, "log₁₀ of the permeability in the fastest direction, in atoms m⁻¹ s⁻¹": {"under Cl₂": {"100 °C": {"r²SCAN": -8.3, "r²SCAN+rVV10": -5.4, "PBEsol": -5.8, "RPBE": -15.5}, "400 °C": {"r²SCAN": 3.0, "r²SCAN+rVV10": 4.6, "PBEsol": 4.4, "RPBE": -1.0}, "800 °C": {"r²SCAN": 8.3, "r²SCAN+rVV10": 9.3, "PBEsol": 9.1, "RPBE": 5.8}}, "under HCl and H₂": {"100 °C": {"r²SCAN": -21.6, "r²SCAN+rVV10": -18.6, "PBEsol": -18.6, "RPBE": -27.9}, "400 °C": {"r²SCAN": -4.6, "r²SCAN+rVV10": -2.9, "PBEsol": -2.9, "RPBE": -8.1}, "800 °C": {"r²SCAN": 3.4, "r²SCAN+rVV10": 4.4, "PBEsol": 4.4, "RPBE": 1.2}}}}, "the lowest form, in r²SCAN": {"form": "The guest is on a site of N, 0.03 Å from its centre. An atom of N (3.9 Å from the guest) lies off the sites, or shares one.", "guest's nearest atoms' distances, Å": {"Ti": [2.22, 2.23, 2.26, 2.27, 2.28, 2.28]}, "guest's Bader charge, e": -1.52, "guest's Bader volume, Å³": 17.1, "quanta of the guest's vibrations, meV": [44, 49, 52], "relaxation volume, Å³": 14.1, "strain energy of the fixed cell, eV": 0.11, "atoms around the guest (x y z from it, Å)": "Ti -1.60 -1.54 0.02; Ti 1.67 1.48 0.03; Ti -1.00 1.12 1.69; Ti 1.05 -1.18 -1.63; Ti -0.91 1.22 -1.69; Ti 1.05 -1.15 1.67; N 0.04 -0.10 -3.04; N 0.02 -0.02 3.08"}, "the highest saddle for travel along [0 0 1], in r²SCAN": {"on a hop in which": "the guest moves 1.51 Å", "form": "The guest lies 1.93 Å from the nearest site, which is one of Ti.", "guest's nearest atoms' distances, Å": {"Ti": [2.26, 2.26, 2.26, 2.26, 2.88, 2.88, 2.88, 2.88], "N": [2.67, 2.67, 2.67, 2.67]}, "guest's Bader charge, e": -1.0, "guest's Bader volume, Å³": 15.7, "quanta of the guest's vibrations across the path, meV": [52, 52], "relaxation volume, Å³": 11.4, "strain energy of the fixed cell, eV": 0.07, "atoms around the guest (x y z from it, Å)": "Ti -1.71 1.24 0.81; Ti 1.24 1.71 -0.81; Ti 1.71 -1.24 0.81; Ti -1.24 -1.71 -0.81; N 0.02 2.56 0.76; N -2.56 0.02 -0.76; N -0.02 -2.56 0.76; N 2.56 -0.02 -0.76; Ti 1.47 -1.00 -2.26; Ti -1.47 1.00 -2.26; Ti -1.00 -1.47 2.26; Ti 1.00 1.47 2.26; N 0.00 -2.49 -2.26; N 0.00 2.49 -2.26; N 2.49 0.00 2.26; N -2.49 0.00 2.26"}, "the highest saddle for travel in all three dimensions, in r²SCAN": {"on a hop in which": "an atom of N moves 2.44 Å", "form": "The guest is on a site of N, 0.03 Å from its centre. Site with no atom of its own within 0.7 Å: N (3.0 Å from the guest). An atom of N (3.4 Å from the guest) lies off the sites, or shares one. An atom of N (3.9 Å from the guest) lies off the sites, or shares one.", "guest's nearest atoms' distances, Å": {"Ti": [2.23, 2.23, 2.23, 2.25, 2.26, 2.29]}, "guest's Bader charge, e": -1.57, "guest's Bader volume, Å³": 17.2, "quanta of the guest's vibrations, meV": [45, 49, 52], "relaxation volume, Å³": 19.6, "strain energy of the fixed cell, eV": 0.22, "atoms around the guest (x y z from it, Å)": "Ti 1.69 1.45 0.03; Ti -1.64 -1.51 0.00; Ti 0.99 -1.36 -1.47; Ti -1.00 1.11 1.69; Ti -0.96 1.24 -1.62; Ti 1.02 -1.18 1.68; N 0.01 -0.03 3.07; N 1.46 -0.46 -3.03"}, "path": {"about": "These hops can be repeated without end, with any steps between forms that differ by under 0.35 Å, which are taken to have no barrier and aren't listed. Energies here are r²SCAN's with the quicker settings, which can be 0.1 eV or more off, over form A, which is the lowest. A form with no energy wasn't fully relaxed in DFT, and its shape may be a learned potential's. A is in none of these hops, so the barrier includes their forms' height over it, and reaching them from A may cost more.", "forms": {"A": {"energy, eV": 0.0, "form": "The guest is on a site of N, 0.03 Å from its centre. An atom of N (3.9 Å from the guest) lies off the sites, or shares one.", "guest's nearest atoms' distances, Å": {"Ti": [2.22, 2.23, 2.26, 2.27, 2.28, 2.28]}}, "B": {"energy, eV": 0.07, "form": "The guest lies 1.77 Å from the nearest site, which is one of Ti.", "guest's nearest atoms' distances, Å": {"Ti": [2.22, 2.22, 2.38, 2.38, 2.38, 2.38], "N": [2.61, 2.61]}}}, "hops": [{"from": "B", "to": "B", "in which": "the guest moves 1.51 Å", "top, eV": 0.23}]}, "notes_on_the_results": {"doubts": ["This crystal has empty places, and in the lowest interstitial at least one of its atoms has left its own site, which may take a high barrier. The values assume that such an atom stays near, though it may go off altogether and leave the guest with a vacancy. By the quicker settings, the guest in the undisturbed crystal lies about 0.1 eV higher, and would have a higher solution energy, a stronger binding to vacancies and perhaps a lower barrier, by up to that much.", "At a limiting saddle it's mostly the host's atoms that move, so its prefactor assumes a quantum of 20 meV for them."]}, "run_times": ["a perfect crystal, relaxed in r²SCAN in VASP, 3 runs (2 to 6 atoms): 251 to 733 s each on 32 vCPUs (AMD EPYC).", "a perfect crystal, relaxed in PBEsol in VASP, 2 runs (2 to 6 atoms): 151 to 274 s each on 32 vCPUs (AMD EPYC).", "a perfect crystal, relaxed in RPBE in VASP, 2 runs (2 to 6 atoms): 138 to 356 s each on 32 vCPUs (AMD EPYC).", "a perfect crystal, relaxed in r²SCAN+rVV10 in VASP, 2 runs (2 to 6 atoms): 262 to 599 s each on 32 vCPUs (AMD EPYC).", "a reference gas, relaxed in r²SCAN in VASP, with its vibrations, 4 runs (2 atoms): 197 to 351 s each on 16 vCPUs (AMD EPYC).", "a reference gas, relaxed in PBEsol in VASP, with its vibrations, 4 runs (2 atoms): 118 to 195 s each on 16 vCPUs (AMD EPYC).", "a reference gas, relaxed in RPBE in VASP, with its vibrations, 4 runs (2 atoms): 90 to 185 s each on 16 vCPUs (AMD EPYC).", "a reference gas, relaxed in r²SCAN+rVV10 in VASP, with its vibrations, 4 runs (2 atoms): 550 to 1,448 s each on 16 vCPUs (AMD EPYC).", "single points in r²SCAN and r²SCAN+rVV10 in VASP, with Bader charges by critic2, and r²SCAN's levels on the fine mesh, 7 runs (96 to 97 atoms): 3,964 to 10,049 s each on 32 vCPUs (AMD EPYC, Intel Xeon).", "a PBEsol single point in VASP, on the coarse mesh, 7 runs (96 to 97 atoms): 465 to 759 s each on 16 vCPUs (AMD EPYC, Intel Xeon).", "a RPBE single point in VASP, on the coarse mesh, 7 runs (96 to 97 atoms): 806 to 1,399 s each on 16 vCPUs (AMD EPYC, Intel Xeon).", "a search for forms and paths with the learned potential PET-MAD-S 1.6, which only proposes structures (97 atoms): 1,114 s on 8 vCPUs (AMD EPYC).", "a search for forms and paths with the learned potential PET-OMat-S 1.0, which only proposes structures (97 atoms): 504 s on 8 vCPUs (Intel Xeon).", "the choice of the next runs, with any further paths from the learned potential PET-MAD-S 1.6, 10 runs: 2 to 5 s each on 4 vCPUs (AMD EPYC, Intel Xeon).", "a r²SCAN single point in VASP, to screen a proposed structure, 38 runs (97 atoms): 499 to 985 s each on 16 vCPUs (AMD EPYC, Intel Xeon).", "a r²SCAN relaxation in VASP, with the guest's force constants, 3 runs (97 atoms): 1,833 to 2,175 s each on 32 vCPUs (AMD EPYC).", "a r²SCAN search for a saddle in VASP, with the guest's force constants and a descent to its ends, 8 runs (97 atoms): 1,072 to 11,519 s each on 32 vCPUs (AMD EPYC, Intel Xeon).", "a r²SCAN search for a saddle in VASP, from an elastic band, with the guest's force constants and a descent to its ends (97 atoms): 16,982 s on 32 vCPUs (AMD EPYC).", "PBEsol single points in VASP, with and without spin, 2 runs (97 atoms): 1,242 to 1,939 s each on 16 vCPUs (AMD EPYC, Intel Xeon)."]}